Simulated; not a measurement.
{"material": "I4/m Ti₅Te₄(110) on P4₂/mnm MgF₂(100)", "family": "metals on semiconductors and insulators", "design": {"substrate": "MgF2", "film": "Ti5Te4", "fit": 1}, "method": "One abrupt interface between two stoichiometric slabs in vacuum, at 0 K, with the film strained to the substrate. Indices are on the axes of each space group's standard setting. Each crystal was relaxed beforehand in r²SCAN+rVV10 in VASP. The learned potential PET-MAD ranked its faces and endings, and with D3 chose the arrangement, and but for magnetic metals and some other magnets set the film's thinning and inner displacements and each slab's far face, which DFT holds as they are. r²SCAN+rVV10 in our DFT code (PAW, 480 eV, dipole correction) relaxed up to 6 Å on each side of the interface, and the same atoms of each slab alone, for up to three pairs of endings. The values are those of the pair with the highest work of separation less the cost of its two cuts, which is the potential's less what the bare slabs gain in DFT. Band edges are those of the unstrained bulk crystals in HSE06, plus any spin–orbit shift from r²SCAN in VASP, lined up by the atoms' potentials in each slab's middle, and followed to the interface along any field there.", "check_against_measurements": {"summary": "The barriers were compared with published measurements on 249 pairs, whatever face was measured and with a pair's two barriers related by its measured gap, and were 0.45 eV off for electrons and 0.53 for holes (root mean square), with the largest misses on wide gaps. Their differences between two substrates under one metal beat predicting none, though for electrons only narrowly without the gaps of over 5 eV, but those between two metals on one substrate didn't: they were 0.44 eV off against 0.38, though 70% of those measured at 0.2 eV or more had the right sign. The works were compared with those of 62 pairs, mostly from liquid drops on ceramics or glass and then raised by 28% (the median by which the solid metals' calculated surface energies exceed their liquids' measured surface tensions), and were 0.76 J/m² too high on average, most of all on nitrides, SiC and diamond, and their differences were worse than predicting none (1.04 against 0.54 J/m²). The dipole is unchecked. Where two metals' barriers were calculated to differ by 0.65 eV or more, the measured difference was typically a third of that, so a ranking of metals is the calculation's, and may not hold in real contacts. The 25 electron barriers that were calculated at 0.6 eV or less, with 1.5 eV or more for holes, were 0.5 eV too low on average. About a fifth of the library was added after this comparison: most of its magnets, ordered alloys and semimetals, every crystal of over 24 atoms, and those with Pr, Nd or a noble gas. Eleven electron barriers with those metals, seven of them Cr's, were then 0.77 eV off, or 0.43 without Cr on BN, which was 2.2 eV too low. Three more were stopped unfinished.", "properties": {"electron barrier": {"bar": "missed, with an error in a change of substrate of 0.63 eV, against a bar of 0.40 and 1.31 for predicting no change", "least_change_taken_as_resolved": "0.65 eV"}, "hole barrier": {"bar": "missed, with an error in a change of substrate of 0.80 eV, against a bar of 0.40 and 1.71 for predicting no change", "least_change_taken_as_resolved": "0.8 eV"}}, "failed": {"a barrier's change between two metals on one substrate": "an error of 0.44 eV, against a bar of 0.40 and 0.38 for predicting no change", "work of separation": "an error in a change of 1.04 J/m², against a bar of 0.45 and 0.54 for predicting no change"}}, "known_limit": "Against measurements of liquid metals on crystals with a gap, this method's works of separation did worse than predicting no change. They are those of ideal, clean faces, and can be many times the measured ones, above all on diamond, SiC and nitrides.", "warnings": ["Nothing tests how far the two crystals would react in time, or whether this interface could be grown. Other faces, endings or oxygen contents can give very different values."], "caution": "Some of these results are doubtful; see the notes after them.", "substrate": {"formula": "MgF2", "space_group": "P4_2/mnm", "lattice_lengths_A": [4.586, 4.586, 3.027], "face": "(100)", "cells_in_the_ending": 1, "outer_planes_before_relaxing": "F, Mg at 0.9 Å, F at 1.8 Å, F at 2.3 Å", "on_the_relaxed_bare_face": "each element's outermost atom lies at a depth of 0.0 Å for F and 1.0 Å for Mg", "hse06_gap_eV": 9.63, "r2scan_rvv10_gap_without_spin_orbit_coupling_eV": 8.14, "spin_orbit_coupling_included": false, "bare_ionisation_energy_eV": 11.62, "bare_electron_affinity_eV": 1.98}, "film": {"formula": "Ti5Te4", "space_group": "I4/m", "lattice_lengths_A": [10.152, 10.152, 3.738], "face": "(110)", "cells_in_the_ending": 1, "outer_planes_before_relaxing": "TiTe, Te at 0.8 Å, Ti at 2.0 Å, Ti at 2.4 Å", "on_the_relaxed_bare_face": "each element's outermost atom lies at a depth of 0.0 Å for Te and 0.6 Å for Ti", "note": "The lattice lengths are the unstrained crystal's, and the bare levels the strained film's.", "bare_work_function_eV": 3.85}, "fit": "2 cells of Ti₅Te₄(110) on 4 of MgF₂(100), with [001] along [01-2], in 55.5 Å² and 132 atoms; the film is strained by +2.8% and +0.6% in the plane and −0.9% along its normal", "values": {"electron_barrier_eV": 1.79, "hole_barrier_eV": 7.84, "work_of_separation_J_per_m2": 0.31, "shortest_distance_across_A": 2.23, "interface_dipole_eV": 0.08}, "standard_errors": {}, "definitions": {"electron_barrier_eV": "The substrate's conduction edge less the Fermi level.", "hole_barrier_eV": "The Fermi level less the substrate's valence edge.", "work_of_separation_J_per_m2": "The energy to part the interface into two relaxed slabs, with the film still strained.", "shortest_distance_across_A": "The shortest distance between an atom of the substrate and one of the film.", "interface_dipole_eV": "How far joining raises the film's levels against the substrate's, from where a common vacuum level puts them."}, "search": ["the learned potential PET-MAD, with D3's dispersion, relaxed 32 placings, and has a work of separation of 0.43 J/m² for this one", "MgF₂ ends, before relaxing and in one cell of its face, in F, Mg at 0.9 Å, F at 1.8 Å, F at 2.3 Å", "Ti₅Te₄ ends, before relaxing and in one cell of its face, in TiTe, Te at 0.8 Å, Ti at 2.0 Å, Ti at 2.4 Å"], "other_endings": [], "bonding": "shortest distance across 2.23 Å (Ti–F, the film's atom first); contacts within 1.17 times their covalent radii and 0.7 Å of both atoms' shortest: Ti–F 3.6 per nm² at 2.23–2.35 Å", "structure": {"cell_A": [[6.053, 4.586, 0.0], [-6.053, 4.586, 0.0], [0.0, 0.0, 46.08]], "symbols": "F Mg F F Mg F F Mg F F Mg F F Mg F F Mg F F Mg F F Mg F F Mg F F Mg F F Mg F F Mg F F Mg F F Mg F F Mg F F Mg F F Mg F F Mg F F Mg F F Mg F F Mg F F Mg F F Mg F F Mg F F Mg F F Mg F F Mg F F Mg F F Mg F F Mg F F Mg F F Mg F Te Ti Te Ti Ti Ti Te Ti Te Te Ti Te Ti Ti Ti Te Ti Te Te Ti Te Ti Ti Ti Te Ti Te Te Ti Te Ti Ti Ti Te Ti Te", "substrate_atoms": 96, "positions_from_the_learned_potential_A": [[-3.03, 6.22, 7.01], [-1.51, 6.82, 7.99], [3.03, 3.31, 8.84], [-1.51, 5.54, 9.45], [-3.03, 4.59, 10.33], [4.54, 3.66, 11.22], [-3.03, 5.96, 11.74], [-1.51, 6.88, 12.64], [3.03, 3.2, 13.54], [-1.51, 5.49, 14.03], [-3.03, 4.59, 14.93], [4.54, 3.68, 15.84], [-3.03, 5.97, 16.32], [-1.51, 6.88, 17.22], [3.03, 3.2, 18.13], [-1.51, 5.49, 18.61], [-3.03, 4.59, 19.52], [4.54, 3.69, 20.46], [-3.04, 5.93, 20.99], [-1.53, 6.88, 21.82], [2.98, 3.24, 22.72], [-1.54, 5.56, 23.36], [-3.03, 4.5, 24.17], [4.48, 3.52, 24.78], [-0.0, 1.64, 7.01], [1.51, 2.24, 7.99], [-0.0, 3.31, 8.84], [-4.54, 5.54, 9.45], [-0.0, 0.0, 10.33], [1.51, 3.66, 11.22], [0.0, 1.37, 11.74], [1.51, 2.29, 12.64], [-0.0, 3.2, 13.54], [-4.54, 5.49, 14.03], [0.0, 0.0, 14.93], [1.51, 3.68, 15.84], [-0.0, 1.39, 16.32], [1.51, 2.29, 17.22], [-0.0, 3.2, 18.13], [-4.54, 5.49, 18.61], [0.0, 0.0, 19.52], [1.5, 3.68, 20.46], [0.0, 1.36, 21.0], [1.5, 2.29, 21.85], [0.01, 3.23, 22.86], [-4.53, 5.59, 23.38], [-0.01, 9.02, 24.13], [1.57, 4.97, 25.4], [-0.0, 6.22, 7.01], [1.51, 6.82, 7.99], [-0.0, 7.89, 8.84], [1.51, 5.54, 9.45], [-0.0, 4.59, 10.33], [-4.54, 3.66, 11.22], [0.0, 5.96, 11.74], [1.51, 6.88, 12.64], [0.0, 7.78, 13.54], [1.51, 5.49, 14.03], [0.0, 4.59, 14.93], [-4.54, 3.68, 15.84], [0.0, 5.97, 16.32], [1.51, 6.88, 17.22], [0.0, 7.78, 18.13], [1.51, 5.49, 18.61], [0.0, 4.59, 19.52], [-4.53, 3.68, 20.43], [-0.03, 5.95, 20.93], [1.53, 6.86, 21.74], [0.04, 7.78, 22.67], [1.51, 5.45, 23.1], [0.02, 4.69, 24.17], [-4.55, 3.76, 25.06], [3.03, 6.22, 7.01], [-1.51, 2.24, 7.99], [-3.03, 3.31, 8.84], [4.54, 5.54, 9.45], [3.03, 4.59, 10.33], [-1.51, 3.66, 11.22], [3.03, 5.96, 11.74], [-1.51, 2.29, 12.64], [-3.03, 3.2, 13.54], [4.54, 5.49, 14.03], [3.03, 4.59, 14.93], [-1.51, 3.68, 15.84], [3.03, 5.97, 16.32], [-1.51, 2.29, 17.22], [-3.03, 3.2, 18.13], [4.54, 5.49, 18.61], [3.03, 4.59, 19.52], [-1.51, 3.69, 20.48], [3.08, 5.96, 20.95], [-1.49, 2.31, 21.85], [-3.02, 3.18, 22.77], [4.58, 5.63, 23.41], [3.05, 4.61, 24.09], [-1.44, 3.91, 25.27], [1.14, 6.3, 39.07], [3.86, 5.89, 38.51], [3.6, 3.13, 38.29], [-0.83, 5.75, 37.14], [-0.93, 2.79, 36.61], [5.03, 4.39, 36.23], [0.59, 7.01, 35.09], [0.33, 4.25, 34.52], [3.1, 3.78, 34.28], [-0.37, 5.15, 31.98], [2.4, 4.69, 31.74], [5.14, 4.23, 31.17], [0.74, 6.83, 30.05], [3.68, 6.2, 29.65], [3.52, 3.27, 29.11], [-0.88, 5.89, 27.99], [1.83, 5.28, 27.64], [4.59, 5.04, 27.23], [-1.88, 4.01, 39.07], [0.84, 3.59, 38.51], [0.57, 0.83, 38.29], [-3.86, 3.46, 37.14], [2.1, 5.08, 36.61], [2.0, 2.1, 36.23], [-2.44, 4.72, 35.09], [3.36, 6.54, 34.52], [0.07, 1.49, 34.28], [-3.39, 2.86, 31.98], [-0.63, 2.39, 31.74], [2.13, 1.94, 31.15], [-2.28, 4.52, 30.02], [0.59, 3.86, 29.61], [0.52, 0.87, 29.16], [-3.9, 3.48, 28.0], [-1.15, 3.19, 27.56], [1.55, 2.53, 27.21]], "relaxed_positions_A": [[-3.03, 6.22, 7.01], [-1.51, 6.82, 7.99], [3.03, 3.31, 8.84], [-1.51, 5.54, 9.45], [-3.03, 4.59, 10.33], [4.54, 3.66, 11.22], [-3.03, 5.96, 11.74], [-1.51, 6.88, 12.64], [3.03, 3.2, 13.54], [-1.51, 5.49, 14.03], [-3.03, 4.59, 14.93], [4.54, 3.68, 15.84], [-3.03, 5.97, 16.32], [-1.51, 6.88, 17.22], [3.03, 3.2, 18.13], [-1.51, 5.49, 18.61], [-3.03, 4.59, 19.52], [4.53, 3.67, 20.42], [-3.04, 5.94, 20.97], [-1.54, 6.9, 21.86], [2.95, 3.27, 22.67], [-1.54, 5.55, 23.33], [-3.04, 4.5, 24.19], [4.48, 3.42, 24.67], [-0.0, 1.64, 7.01], [1.51, 2.24, 7.99], [-0.0, 3.31, 8.84], [-4.54, 5.54, 9.45], [-0.0, 0.0, 10.33], [1.51, 3.66, 11.22], [0.0, 1.37, 11.74], [1.51, 2.29, 12.64], [0.0, 3.2, 13.54], [-4.54, 5.49, 14.03], [0.0, 0.0, 14.93], [1.51, 3.68, 15.84], [0.0, 1.39, 16.32], [1.51, 2.29, 17.22], [0.0, 3.2, 18.13], [-4.54, 5.49, 18.61], [0.0, 0.0, 19.52], [1.5, 3.66, 20.42], [-0.0, 1.37, 20.98], [1.49, 2.29, 21.86], [0.01, 3.24, 22.84], [-4.54, 5.59, 23.39], [-0.02, 9.02, 24.16], [1.57, 4.94, 25.39], [-0.0, 6.22, 7.01], [1.51, 6.82, 7.99], [-0.0, 7.89, 8.84], [1.51, 5.54, 9.45], [-0.0, 4.59, 10.33], [-4.54, 3.66, 11.22], [0.0, 5.96, 11.74], [1.51, 6.88, 12.64], [0.0, 7.78, 13.54], [1.51, 5.49, 14.03], [0.0, 4.59, 14.93], [-4.54, 3.68, 15.84], [0.0, 5.97, 16.32], [1.51, 6.88, 17.22], [0.0, 7.78, 18.13], [1.51, 5.49, 18.61], [0.0, 4.59, 19.52], [-4.53, 3.67, 20.39], [-0.03, 5.96, 20.92], [1.53, 6.88, 21.76], [0.04, 7.84, 22.61], [1.51, 5.47, 23.1], [0.01, 4.7, 24.18], [-4.55, 3.65, 24.95], [3.03, 6.22, 7.01], [-1.51, 2.24, 7.99], [-3.03, 3.31, 8.84], [4.54, 5.54, 9.45], [3.03, 4.59, 10.33], [-1.51, 3.66, 11.22], [3.03, 5.96, 11.74], [-1.51, 2.29, 12.64], [-3.03, 3.2, 13.54], [4.54, 5.49, 14.03], [3.03, 4.59, 14.93], [-1.51, 3.68, 15.84], [3.03, 5.97, 16.32], [-1.51, 2.29, 17.22], [-3.03, 3.2, 18.13], [4.54, 5.49, 18.61], [3.03, 4.59, 19.52], [-1.5, 3.67, 20.44], [3.07, 5.97, 20.92], [-1.49, 2.31, 21.87], [-3.01, 3.22, 22.72], [4.57, 5.62, 23.38], [3.06, 4.59, 24.12], [-1.44, 3.9, 25.24], [1.17, 6.26, 38.98], [3.89, 5.85, 38.41], [3.62, 3.09, 38.2], [-0.81, 5.71, 37.05], [-0.91, 2.75, 36.51], [5.05, 4.35, 36.14], [0.61, 6.97, 35.0], [0.36, 4.21, 34.43], [3.12, 3.74, 34.19], [-0.34, 5.11, 31.89], [2.42, 4.64, 31.65], [5.16, 4.2, 31.08], [0.74, 6.83, 29.97], [3.72, 6.17, 29.54], [3.57, 3.24, 29.0], [-0.86, 5.87, 27.92], [1.82, 5.2, 27.6], [4.63, 5.03, 27.12], [-1.86, 3.97, 38.98], [0.86, 3.55, 38.41], [0.59, 0.79, 38.2], [-3.84, 3.42, 37.05], [2.12, 5.04, 36.51], [2.02, 2.05, 36.14], [-2.41, 4.68, 35.0], [3.38, 6.5, 34.43], [0.09, 1.45, 34.19], [-3.37, 2.82, 31.89], [-0.6, 2.35, 31.65], [2.16, 1.92, 31.02], [-2.28, 4.49, 29.92], [0.59, 3.81, 29.51], [0.57, 0.78, 29.07], [-3.87, 3.4, 27.93], [-1.11, 3.2, 27.46], [1.59, 2.44, 27.12]], "largest_force_eV_per_A": 0.062}, "notes_on_the_results": {"warnings": ["The joined cell has rearranged, moving an atom of F in MgF₂ by 1.3 Å, and another search could end elsewhere."]}, "run_times": ["structure search with the learned potential PET-MAD and D3 (132 atoms): 198 s on 16 vCPUs (AMD EPYC).", "r²SCAN+rVV10 potentials and edges of a bulk crystal in our DFT code (6 atoms): 3 s on 16 vCPUs (AMD EPYC).", "HSE06 band edges of a bulk crystal in our DFT code (6 atoms): 5 s on 16 vCPUs (Intel Xeon).", "r²SCAN+rVV10 relaxation of a slab in our DFT code, 3 runs (36 to 132 atoms): 44 to 946 s each on 16 vCPUs (Intel Xeon).", "r²SCAN+rVV10 single point of a slab in our DFT code, 3 runs (36 to 132 atoms): 25 to 190 s each on 16 vCPUs (Intel Xeon)."]}